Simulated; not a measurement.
{"series": "Local modes of an interstitial Li paired with another defect, in zinc-blende GaAs", "what_changes": "the partner, with the pair's charge", "about": "These values are gathered from the members' own records, and the series may have further members that aren't given here. A pair of members is compared in the methods that have both. The methods disagree on it if two put it in opposite orders, each by more than any stated margin, and it's otherwise too close to tell if one is within that margin. Signs are counted likewise. A percentage is null where the mean size is within the margin. Agreement between methods doesn't show that they're right.", "quantities": [{"quantity": "the harmonic wavenumber of the highest local vibrational mode of the defect's light atoms and their neighbours, in cm⁻¹", "methods_and_checks": ["Plane-wave PAW DFT in VASP, by finite displacements, in cells of 64 to 224 sites. Each method relaxes the defect itself, on one fixed lattice. A mode counts as local only outside the host's phonon bands, so a defect with none may still vibrate faster than one whose mode lies in a gap between them. Another method's value is for the mode that is highest in r²SCAN, though it may not be that method's own highest. It's r²SCAN's value times their ratio, which may be from a smaller cell or fewer k-points. A small v is a vacancy. For modes of heavier atoms, r²SCAN passed a check against 45 measured lines in semiconductors, with none in an oxide. It found no mode for one. Its harmonic values of the rest were 2.0% off on average and 9% at worst, and its changes between defects in one host were 8% off, with the right sign in 269 of the 270 that were over 3%. HSE06 was about 2% off, and PBEsol and RPBE 3 to 4% too low."], "members": [{"member": "Mg_Ga–Li_i(0)", "note": "In r²SCAN it lies 39% above the host's phonon bands. The light atom with the largest share is Li (75%), which is nearest to As at 2.48 Å and As at 2.49 Å.", "r²SCAN": 396.0, "HSE06": 391.0, "PBEsol": 386.0, "RPBE": 397.0}, {"member": "Cu_Ga–Li_i(-1)", "note": "In r²SCAN it lies 32% above the host's phonon bands. The light atom with the largest share is Li (88%), which is nearest to Cu at 2.40 Å and Ga at 2.62 Å.", "r²SCAN": 376.0, "HSE06": 382.0, "PBEsol": 370.0, "RPBE": 374.0}, {"member": "Zn_Ga–Li_i(0)", "note": "In r²SCAN it lies 41% above the host's phonon bands. The light atom with the largest share is Li (88%), which is nearest to As at 2.47 Å and As at 2.47 Å.", "r²SCAN": 402.0, "HSE06": 405.0, "PBEsol": 402.0, "RPBE": 411.0}, {"member": "Ga_As–Li_i(-1)", "note": "In r²SCAN it lies 46% above the host's phonon bands. The light atom with the largest share is Li (85%), which is nearest to Ga at 2.43 Å and As at 2.55 Å.", "r²SCAN": 416.0, "HSE06": 418.0, "PBEsol": 412.0, "RPBE": 418.0}, {"member": "Ga_As–Li_i(0)", "note": "In r²SCAN it lies 39% above the host's phonon bands. The light atom with the largest share is Li (86%), which is nearest to Ga at 2.49 Å and As at 2.54 Å. A small gap between its levels may soften it.", "r²SCAN": 398.0, "HSE06": 398.0, "PBEsol": 389.0, "RPBE": 394.0}], "agreement": {"margin": 10.0, "all methods": {"on_each_member's_sign": {"agree": 5, "disagree": 0}, "on_each_pair's_order": {"agree": 5, "disagree": 0, "too_close_to_tell": 5}}, "HSE06 against r²SCAN": {"on_each_member's_sign": {"agree": 5, "disagree": 0}, "on_each_pair's_order": {"agree": 6, "disagree": 0, "too_close_to_tell": 4}, "mean_difference": 1.2, "mean_absolute_difference_as_percent_of_the_mean_size": 0.8, "mean_absolute_difference_in_changes_between_members_as_percent_of_their_mean_size": 29.1}, "PBEsol against r²SCAN": {"on_each_member's_sign": {"agree": 5, "disagree": 0}, "on_each_pair's_order": {"agree": 6, "disagree": 0, "too_close_to_tell": 4}, "mean_difference": -5.8, "mean_absolute_difference_as_percent_of_the_mean_size": 1.5, "mean_absolute_difference_in_changes_between_members_as_percent_of_their_mean_size": 29.1}, "RPBE against r²SCAN": {"on_each_member's_sign": {"agree": 5, "disagree": 0}, "on_each_pair's_order": {"agree": 6, "disagree": 0, "too_close_to_tell": 4}, "mean_difference": 1.2, "mean_absolute_difference_as_percent_of_the_mean_size": 0.9, "mean_absolute_difference_in_changes_between_members_as_percent_of_their_mean_size": 34.9}}}]}